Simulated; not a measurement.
{"subject": "Diffusion of the Ti vacancy along the coincidence interface of C54 TiSi2(001) with bcc Ta(110)", "series": ["Vacancies, alone or with a guest, diffusing along the coincidence interface of C54 TiSi2(001) with bcc Ta(110), in which the moving element changes", "Diffusion of the Ti vacancy along interfaces of TiSi2 (C54), in which the liner or cap changes"], "method": "Plane-wave PAW r²SCAN, at a cutoff of 360 eV, with no spin–orbit coupling, zero-point energy, tunnelling or entropy. The periodic cell has 168 sites and one defect, 8.2 Å from its images. Its size is fixed, as are the atoms at its second interface, 13.0 Å away through the TiSi2 and 9.3 Å on the other side. The perfect crystal's cell has 96 sites, and meshes that are about as dense. A learned potential proposed the defect's forms and the hops between them, some of several atoms at once, from 4.5 Å into the TiSi2, where heights are negative, to 1.0 Å beyond the interface. An optimiser of ours then relaxed on r²SCAN's forces the forms that might be lowest, and the forms and saddles of the lowest routes, aiming at 0.03 eV/Å, on 3 k-points and with a Gaussian smearing of 0.25 eV. Those runs had no spin. For some lesser hop it found only a path that stays under the route's top, and no saddle. Hops in which atoms pass from site to site in a ring round the cell, or that take an antisite about half its width from the rest of the defect, were left out. Each relaxed hop was traced from end to end, in steps that move no atom by more than about 1 Å, so a short one may have no points but its ends and its top. No frequencies were calculated. Each energy is a single point on 22 k-points, with a search for lower electronic states, extrapolated from a smearing of 0.15 eV. There the program solves a few k-points and interpolates to the rest, and the search's trials take a coarser mesh. The other methods are such single points on r²SCAN's deciding structures, on 22 k-points, scaled to their own volume of TiSi2: PBEsol (330 eV, lengths × 0.996) and RPBE (330 eV, lengths × 1.0114). Lengths, charges and moments are r²SCAN's. A route is a chain of hops that carries the defect on without end, at least partly along the named direction, and its migration barrier is its highest point over that defect's lowest form. Either element could hop into the vacancy, making antisites near it (up to three in the search's starts), so the defect is any such group that lacks one Ti atom, and it travels whole. Routes that need a second vacancy are left out. The clean interface has the crystal's composition, and a strongly bound defect may mean that a real one doesn't. Each migration barrier counts from the lowest state in its own cell, so where the interface binds the mover it can have a higher one than the crystal and still carry more.", "known_errors": "In random cases without a gap, a second search, twice as hard and on another potential, changed the easiest direction's value by 0.03 eV on average (2% of the mean value), and by over 0.1 eV in 4 of 32, and the other direction's by 0.02 eV on average (1% of the mean value), and by over 0.1 eV in 3 of 32. In tests, mostly of metals' grain boundaries, a new search in a cell of about twice the area changed the easiest direction's value by 0.15 eV on average (8% of the mean value), and by over 0.1 eV in 7 of 12, and the other direction's by 0.13 eV on average (6% of the mean value), and by over 0.1 eV in 3 of 11. One ordered boundary or interface at 0 K isn't a real one, which is more disordered and has many routes. ", "lab_check": "This sort missed its lab check, of activation energies along wires' interfaces. Differences between liners or caps were off by 0.39 eV, or 128% of their measured size. Real liners and caps are often amorphous, and ours are crystals.", "clean_interface": {"method": "r²SCAN", "surface_cells_of_wire_and_partner": [6, 15], "angle_between_their_shortest_lattice_vectors_deg": 10.7, "wire_strain_percent": 0, "partner_principal_strains_percent": [1.6, 0.2], "wire_thickness_A": 13.0, "partner_thickness_A": 9.3, "wire_atoms_in_a_full_layer": 18, "wire_atoms_added_at_the_interface": 0, "wires_outer_layers": [{"atoms": 18, "spacing_from_the_partners_first_layer_A": 2.25}], "pairs_across_the_interface": {"Si-Ta": {"shortest_A": 2.52, "within_3.37_A": {"pairs_per_nm2": 28.8, "mean_A": 2.77}}, "Ti-Ta": {"shortest_A": 2.63, "within_3.96_A": {"pairs_per_nm2": 22.9, "mean_A": 3.26}}}, "work_of_separation_J_m2": 3.99, "work_of_adhesion_against_a_perfect_face_J_m2": 3.99, "work_of_parting_one_layer_within_the_wire_J_m2": 2.99, "found_by": "learned potentials' searches over translations and the number of the wire's formula units, with the lowest forms relaxed in r²SCAN. The orientation and termination were chosen, and the interface was kept sharp."}, "doubts": ["Some of these results are doubtful; see the notes after them."], "in_the_perfect_crystal": [{"defect": "the Ti vacancy", "searched": {"PET-MAD": {"starts": 228, "forms": 192, "paths": 189}, "r²SCAN": {"forms": 6, "paths": 1, "further_tops_looked_at": 2}}, "forms": [{"form": "A", "emptiest_Ti_site_before_it_was_emptied": {"neighbours_A": {"Si": [2.55, 2.55, 2.55, 2.55, 2.74, 2.74, 2.74, 2.74, 2.78, 2.78], "Ti": [3.19, 3.19, 3.19, 3.19]}, "next_atom_beyond_those_A": 4.18, "Voronoi_volume_A3": 14.0}, "nearest_atom_to_that_site_now_A": 2.42, "over_the_lowest_form_eV": {"r²SCAN": 0.0}}, {"form": "B", "antisites": ["Si on Ti, 2.5 Å from the empty site"], "element_of_the_empty_site": "Si", "emptiest_Si_site_before_it_was_emptied": {"neighbours_A": {"Si": [2.52, 2.52, 2.67, 2.79, 2.79, 3.19, 3.19, 3.19, 3.19], "Ti": [2.55, 2.55, 2.74, 2.74, 2.78]}, "next_atom_beyond_those_A": 4.18, "Voronoi_volume_A3": 13.9}, "nearest_atom_to_that_site_now_A": 2.52, "over_the_lowest_form_eV": {"r²SCAN": 1.98}}, {"form": "C", "antisites": ["Si on Ti, 2.7 Å from the empty site"], "element_of_the_empty_site": "Si", "emptiest_Si_site_before_it_was_emptied": {"neighbours_A": {"Si": [2.52, 2.52, 2.67, 2.79, 2.79, 3.19, 3.19, 3.19, 3.19], "Ti": [2.55, 2.55, 2.74, 2.74, 2.78]}, "next_atom_beyond_those_A": 4.18, "Voronoi_volume_A3": 13.9}, "nearest_atom_to_that_site_now_A": 2.48, "over_the_lowest_form_eV": {"r²SCAN": 2.3}}, {"form": "D", "antisites": ["Si on Ti, 2.8 Å from the empty site"], "element_of_the_empty_site": "Si", "emptiest_Si_site_before_it_was_emptied": {"neighbours_A": {"Si": [2.52, 2.52, 2.67, 2.79, 2.79, 3.19, 3.19, 3.19, 3.19], "Ti": [2.55, 2.55, 2.74, 2.74, 2.78]}, "next_atom_beyond_those_A": 4.18, "Voronoi_volume_A3": 13.9}, "nearest_atom_to_that_site_now_A": 2.48, "over_the_lowest_form_eV": {"r²SCAN": 2.45}}, {"form": "E", "antisites": ["Si on Ti, 2.5 Å from the empty site"], "atoms_between_sites": ["Si"], "element_of_the_empty_site": "Si", "emptiest_Si_site_before_it_was_emptied": {"neighbours_A": {"Si": [2.52, 2.52, 2.67, 2.79, 2.79, 3.19, 3.19, 3.19, 3.19], "Ti": [2.55, 2.55, 2.74, 2.74, 2.78]}, "next_atom_beyond_those_A": 4.18, "Voronoi_volume_A3": 13.9}, "nearest_atom_to_that_site_now_A": 1.44, "host_atoms_well_off_their_sites": 1, "over_the_lowest_form_eV": {"r²SCAN": 2.48}}, {"form": "F", "antisites": ["Si on Ti, 4.2 Å from the empty site"], "element_of_the_empty_site": "Si", "emptiest_Si_site_before_it_was_emptied": {"neighbours_A": {"Si": [2.52, 2.52, 2.67, 2.79, 2.79, 3.19, 3.19, 3.19, 3.19], "Ti": [2.55, 2.55, 2.74, 2.74, 2.78]}, "next_atom_beyond_those_A": 4.18, "Voronoi_volume_A3": 13.9}, "nearest_atom_to_that_site_now_A": 2.41, "over_the_lowest_form_eV": {"r²SCAN": 2.76}}], "main_hops": [{"hop": 1, "between_forms": ["A", "A"], "atoms_that_move_A": [["Ti", 3.28]], "Ti_at_the_top": {"neighbours_A": {"Si": [2.4, 2.4, 2.46, 2.46]}, "next_atom_beyond_those_A": 3.06, "Voronoi_volume_A3": 18.0, "Bader_charge_e": 1.21}, "top_over_its_two_ends_eV": {"r²SCAN": [3.84, 3.84]}, "top_over_the_lowest_form_eV": {"r²SCAN": 3.84}}], "lowest_route_in_any_direction": {"hops_in_a_repeat": 2, "repeat_A": 5.92, "highest_hop": 1, "migration_barrier_eV": {"r²SCAN": 3.84, "PBEsol": 3.84, "RPBE": 3.57}}}], "at_the_interface": [{"defect": "the Ti vacancy", "searched": {"PET-MAD": {"starts": 797, "forms": 320, "paths": 909}, "r²SCAN": {"forms": 33, "paths": 16, "further_tops_looked_at": 24}}, "forms": [{"form": "A", "atoms_between_sites": ["Si"], "element_of_the_empty_site": "Si", "emptiest_Si_site_before_it_was_emptied": {"height_A": -1.55, "neighbours_A": {"Si": [2.34, 2.49, 2.51, 2.54, 2.9, 3.01], "Ti": [2.41, 2.69, 2.69, 2.98], "Ta": [2.52]}, "next_atom_beyond_those_A": 3.85, "Voronoi_volume_A3": 12.9}, "nearest_atom_to_that_site_now_A": 2.02, "over_the_lowest_form_eV": {"r²SCAN": 0.0}}, {"form": "B", "atoms_between_sites": ["Si", "Si"], "element_of_the_empty_site": "Si", "emptiest_Si_site_before_it_was_emptied": {"height_A": -1.55, "neighbours_A": {"Si": [2.34, 2.49, 2.51, 2.54, 2.9, 3.01], "Ti": [2.41, 2.69, 2.69, 2.98], "Ta": [2.52]}, "next_atom_beyond_those_A": 3.85, "Voronoi_volume_A3": 12.9}, "nearest_atom_to_that_site_now_A": 1.83, "host_atoms_well_off_their_sites": 1, "over_the_lowest_form_eV": {"r²SCAN": 0.31}}, {"form": "C", "antisites": ["Si on Ti, 4.6 Å from the empty site"], "element_of_the_empty_site": "Si", "emptiest_Si_site_before_it_was_emptied": {"height_A": -1.58, "neighbours_A": {"Si": [2.33, 2.46, 2.54, 2.54, 2.88, 3.0], "Ti": [2.42, 2.67, 2.71, 2.99], "Ta": [2.53]}, "next_atom_beyond_those_A": 3.87, "Voronoi_volume_A3": 12.9}, "nearest_atom_to_that_site_now_A": 2.12, "over_the_lowest_form_eV": {"r²SCAN": 0.35}}, {"form": "D", "atoms_between_sites": ["Si", "Si", "Si", "Si", "Si", "Ti"], "element_of_the_empty_site": "Si", "emptiest_Si_site_before_it_was_emptied": {"height_A": -1.58, "neighbours_A": {"Si": [2.33, 2.46, 2.54, 2.54, 2.88, 3.0], "Ti": [2.42, 2.67, 2.71, 2.99], "Ta": [2.53]}, "next_atom_beyond_those_A": 3.87, "Voronoi_volume_A3": 12.9}, "nearest_atom_to_that_site_now_A": 1.66, "host_atoms_well_off_their_sites": 1, "over_the_lowest_form_eV": {"r²SCAN": 0.37}}, {"form": "E", "atoms_between_sites": ["Si", "Si", "Si", "Ti"], "element_of_the_empty_site": "Si", "emptiest_Si_site_before_it_was_emptied": {"height_A": -1.58, "neighbours_A": {"Si": [2.33, 2.46, 2.54, 2.54, 2.88, 3.0], "Ti": [2.42, 2.67, 2.71, 2.99], "Ta": [2.53]}, "next_atom_beyond_those_A": 3.87, "Voronoi_volume_A3": 12.9}, "nearest_atom_to_that_site_now_A": 2.08, "host_atoms_well_off_their_sites": 1, "over_the_lowest_form_eV": {"r²SCAN": 0.45}}, {"form": "F", "emptiest_Ti_site_before_it_was_emptied": {"height_A": -1.21, "neighbours_A": {"Si": [2.52, 2.55, 2.57, 2.68, 2.68, 2.78, 2.82, 2.99], "Ta": [2.64], "Ti": [2.94]}, "next_atom_beyond_those_A": 3.22, "Voronoi_volume_A3": 15.1}, "nearest_atom_to_that_site_now_A": 2.29, "over_the_lowest_form_eV": {"r²SCAN": 0.51}}, {"form": "G", "antisites": ["Si on Ti, 2.7 Å from the empty site"], "atoms_between_sites": ["Si", "Si", "Ti"], "element_of_the_empty_site": "Si", "emptiest_Si_site_before_it_was_emptied": {"height_A": -1.58, "neighbours_A": {"Si": [2.33, 2.46, 2.54, 2.54, 2.88, 3.0], "Ti": [2.42, 2.67, 2.71, 2.99], "Ta": [2.53]}, "next_atom_beyond_those_A": 3.87, "Voronoi_volume_A3": 12.9}, "nearest_atom_to_that_site_now_A": 2.11, "host_atoms_well_off_their_sites": 1, "over_the_lowest_form_eV": {"r²SCAN": 0.58}}, {"form": "H", "antisites": ["Si on Ti, 5.2 Å from the empty site"], "atoms_between_sites": ["Si", "Ti"], "element_of_the_empty_site": "Si", "emptiest_Si_site_before_it_was_emptied": {"height_A": -0.85, "neighbours_A": {"Si": [2.51, 2.58, 2.84, 3.0], "Ta": [2.57, 2.6, 2.76], "Ti": [2.69, 2.82]}, "next_atom_beyond_those_A": 3.38, "Voronoi_volume_A3": 15.7}, "nearest_atom_to_that_site_now_A": 1.74, "host_atoms_well_off_their_sites": 1, "over_the_lowest_form_eV": {"r²SCAN": 0.68}}, {"form": "I", "antisites": ["Si on Ti, 4.7 Å from the empty site", "Ti on Si, 2.5 Å from the empty site"], "atoms_between_sites": ["Si", "Si", "Si", "Ti"], "element_of_the_empty_site": "Ti", "emptiest_Ti_site_before_it_was_emptied": {"height_A": -1.19, "neighbours_A": {"Si": [2.52, 2.54, 2.6, 2.6, 2.68, 2.71, 2.85], "Ta": [2.76, 2.94], "Ti": [3.12]}, "next_atom_beyond_those_A": 3.19, "Voronoi_volume_A3": 15.2}, "nearest_atom_to_that_site_now_A": 1.75, "host_atoms_well_off_their_sites": 1, "over_the_lowest_form_eV": {"r²SCAN": 0.9}}, {"form": "J", "emptiest_Ti_site_before_it_was_emptied": {"height_A": -1.21, "neighbours_A": {"Si": [2.52, 2.55, 2.57, 2.68, 2.68, 2.78, 2.82, 2.99], "Ta": [2.64], "Ti": [2.94]}, "next_atom_beyond_those_A": 3.22, "Voronoi_volume_A3": 15.1}, "nearest_atom_to_that_site_now_A": 1.84, "host_atoms_well_off_their_sites": 3, "over_the_lowest_form_eV": {"r²SCAN": 1.1}}, {"form": "K", "antisites": ["Si on Ti, 4.6 Å from the empty site"], "atoms_between_sites": ["Si", "Si"], "element_of_the_empty_site": "Si", "emptiest_Si_site_before_it_was_emptied": {"height_A": -3.55, "neighbours_A": {"Si": [2.42, 2.59, 2.63, 2.83, 2.89, 3.16], "Ti": [2.45, 2.45, 2.67, 2.79, 2.84]}, "next_atom_beyond_those_A": 3.48, "Voronoi_volume_A3": 14.1}, "nearest_atom_to_that_site_now_A": 1.55, "host_atoms_well_off_their_sites": 1, "over_the_lowest_form_eV": {"r²SCAN": 1.11}}, {"form": "L", "antisites": ["Ti on Si, 2.8 Å from the empty site"], "atoms_between_sites": ["Si", "Si", "Si", "Si"], "element_of_the_empty_site": "Ti", "emptiest_Ti_site_before_it_was_emptied": {"height_A": -1.21, "neighbours_A": {"Si": [2.52, 2.55, 2.57, 2.68, 2.68, 2.78, 2.82, 2.99], "Ta": [2.64], "Ti": [2.94]}, "next_atom_beyond_those_A": 3.22, "Voronoi_volume_A3": 15.1}, "nearest_atom_to_that_site_now_A": 1.97, "host_atoms_well_off_their_sites": 2, "over_the_lowest_form_eV": {"r²SCAN": 1.46}}, {"form": "M", "antisites": ["Si on Ti, 2.5 Å from the empty site"], "atoms_between_sites": ["Si", "Si", "Ti"], "element_of_the_empty_site": "Si", "emptiest_Si_site_before_it_was_emptied": {"height_A": -3.35, "neighbours_A": {"Si": [2.5, 2.61, 2.65, 2.79, 2.8, 3.0], "Ti": [2.54, 2.56, 2.75, 2.77, 2.85]}, "next_atom_beyond_those_A": 3.19, "Voronoi_volume_A3": 14.2}, "nearest_atom_to_that_site_now_A": 2.21, "host_atoms_well_off_their_sites": 2, "over_the_lowest_form_eV": {"r²SCAN": 1.47}}, {"form": "N", "antisites": ["Si on Ti, 2.6 Å from the empty site"], "atoms_between_sites": ["Si", "Si", "Si", "Si", "Ti"], "element_of_the_empty_site": "Si", "emptiest_Si_site_before_it_was_emptied": {"height_A": -3.25, "neighbours_A": {"Si": [2.56, 2.63, 2.65, 2.83, 2.88, 3.16], "Ti": [2.57, 2.64, 2.72, 2.74, 2.74]}, "next_atom_beyond_those_A": 3.33, "Voronoi_volume_A3": 14.7}, "nearest_atom_to_that_site_now_A": 1.48, "host_atoms_well_off_their_sites": 2, "over_the_lowest_form_eV": {"r²SCAN": 1.65}}], "main_hops": [{"hop": 1, "between_forms": ["E", "J"], "atoms_that_move_A": [["Ti", 4.17], ["Si", 1.43]], "Ti_at_the_top": {"height_A": -1.4, "neighbours_A": {"Si": [2.43, 2.49, 2.54, 2.61, 2.66], "Ti": [2.51], "Ta": [2.61]}, "next_atom_beyond_those_A": 3.08, "Voronoi_volume_A3": 15.4, "Bader_charge_e": 0.94}, "top_over_its_two_ends_eV": {"r²SCAN": [1.94, 1.29]}, "top_over_the_lowest_form_eV": {"r²SCAN": 2.39}}, {"hop": 2, "between_forms": ["L", "N"], "atoms_that_move_A": [["Si", 2.85], ["Si", 1.26], ["Si", 1.0], ["Si", 0.88]], "Si_at_the_top": {"height_A": -2.59, "neighbours_A": {"Si": [2.22, 2.48, 2.52, 2.67], "Ti": [2.39, 2.52, 2.59]}, "next_atom_beyond_those_A": 3.08, "Voronoi_volume_A3": 14.5, "Bader_charge_e": -0.76}, "top_over_its_two_ends_eV": {"r²SCAN": [0.96, 0.76]}, "top_over_the_lowest_form_eV": {"r²SCAN": 2.42}}, {"hop": 3, "between_forms": ["M", "E"], "atoms_that_move_A": [["Si", 2.62], ["Si", 2.11]], "Si_at_the_top": {"height_A": -1.98, "neighbours_A": {"Si": [2.37, 2.43, 2.48, 2.55], "Ti": [2.52, 2.55]}, "next_atom_beyond_those_A": 2.98, "Voronoi_volume_A3": 16.0, "Bader_charge_e": -0.56}, "top_over_its_two_ends_eV": {"r²SCAN": [0.98, 2.0]}, "top_over_the_lowest_form_eV": {"r²SCAN": 2.45}}, {"hop": 4, "between_forms": ["K", "I"], "atoms_that_move_A": [["Si", 2.54], ["Si", 2.42], ["Ti", 2.23], ["Si", 1.04], ["Si", 0.94]], "Si_at_the_top": {"height_A": -3.91, "neighbours_A": {"Si": [2.3, 2.34, 2.47], "Ti": [2.44, 2.58, 2.6, 2.78, 2.79]}, "next_atom_beyond_those_A": 3.22, "Voronoi_volume_A3": 14.2, "Bader_charge_e": -0.85}, "top_over_its_two_ends_eV": {"r²SCAN": [1.43, 1.64]}, "top_over_the_lowest_form_eV": {"r²SCAN": 2.54}}], "lowest_route_along_[110]": {"hops_in_a_repeat": 13, "repeat_A": {"[110]": 7.12, "the normal to [110]": 4.13}, "highest_hop": 4, "migration_barrier_eV": {"r²SCAN": 2.54, "PBEsol": 2.69, "RPBE": 2.36}}, "lowest_route_along_the_normal_to_[110]": {"hops_in_a_repeat": 13, "repeat_A": {"[110]": 7.12, "the normal to [110]": 4.13}, "highest_hop": 4, "migration_barrier_eV": {"r²SCAN": 2.54, "PBEsol": 2.69, "RPBE": 2.36}}}], "result": {"in the perfect crystal": {"migration_barrier_eV": {"r²SCAN": 3.84, "PBEsol": 3.84, "RPBE": 3.57}}, "along [110]": {"migration_barrier_eV": {"r²SCAN": 2.54, "PBEsol": 2.69, "RPBE": 2.36}}, "along the normal to [110]": {"migration_barrier_eV": {"r²SCAN": 2.54, "PBEsol": 2.69, "RPBE": 2.36}}, "segregation_energy_eV_negative_if_bound": {"r²SCAN": -2.38, "PBEsol": -2.3, "RPBE": -2.16}, "easiest_top_over_the_lowest_state_in_the_perfect_crystal_eV": {"r²SCAN": 0.16, "PBEsol": 0.39, "RPBE": 0.2}, "easiest_direction_less_the_perfect_crystal_eV": {"r²SCAN": -1.31, "PBEsol": -1.15, "RPBE": -1.21}, "agreement": "The methods agree on the sign. In r²SCAN, PBEsol and RPBE the migration barrier is lower along the interface. They span 0.16 eV, or 12% of the largest.", "with_the_segregation_energy_counted": {"about": "That difference plus the segregation energy is the change in the activation energy of the flux that this defect carries, while it's dilute and in equilibrium with the perfect crystal. A strongly bound one soon fills its sites, and then gains less. Another defect may carry more.", "easiest_direction_less_the_perfect_crystal_eV": {"r²SCAN": -3.68, "PBEsol": -3.45, "RPBE": -3.37}, "agreement": "The methods agree on the sign. In r²SCAN, PBEsol and RPBE that flux has a lower activation energy along the interface. They span 0.31 eV, or 8% of the largest."}, "log10_rates": {"about": "The common logarithm of (kT/h) exp(−E/kT), per second, with that migration barrier as E. The prefactor is assumed, and entropies and correlation are left out, so it may be off by a few powers of ten. It's for a defect that is already there.", "at_100_C": {"easiest direction": {"r²SCAN": -21.4, "PBEsol": -23.4, "RPBE": -19.0, "spread": 4.4}, "perfect crystal": {"r²SCAN": -39.0, "PBEsol": -39.0, "RPBE": -35.3, "spread": 3.7}}, "at_400_C": {"easiest direction": {"r²SCAN": -5.9, "PBEsol": -7.0, "RPBE": -4.5, "spread": 2.5}, "perfect crystal": {"r²SCAN": -15.6, "PBEsol": -15.6, "RPBE": -13.6, "spread": 2.0}}}}, "structures": {"of": "the Ti vacancy, at the interface, relaxed in r²SCAN", "cell_A": [[7.1153, 4.1324, 0.0], [-7.2, 12.3972, 0.0], [-0.6965, -0.1469, 22.2986]], "interface_at_z_A": 11.15, "symbols": "Si Si Si Si Si Si Si Si Si Si Si Si Ta Ta Ta Ta Ta Ta Ta Ta Ta Ta Ta Ta Ta Ta Ta Ti Ti Ti Ti Ti Ti Si Si Si Si Si Si Si Si Si Si Si Si Si Si Si Si Si Si Si Si Si Si Si Si Si Si Si Si Si Si Si Si Si Si Si Si Si Si Si Si Si Si Si Si Si Si Si Si Si Si Si Si Si Si Si Si Si Si Si Si Ta Ta Ta Ta Ta Ta Ta Ta Ta Ta Ta Ta Ta Ta Ta Ta Ta Ta Ta Ta Ta Ta Ta Ta Ta Ta Ta Ta Ta Ta Ta Ta Ta Ta Ta Ta Ta Ta Ta Ta Ta Ta Ta Ta Ta Ti Ti Ti Ti Ti Ti Ti Ti Ti Ti Ti Ti Ti Ti Ti Ti Ti Ti Ti Ti Ti Ti Ti Ti Ti Ti Ti Ti Ti", "lowest_form_A": [[-0.08, 14.17, 21.45], [-5.1, 11.43, 21.92], [4.36, 6.06, 21.52], [-0.28, 2.97, 21.53], [1.97, 9.99, 21.92], [-3.04, 7.26, 21.47], [2.06, 1.67, 21.46], [4.44, 3.23, 21.32], [-0.37, 5.79, 21.33], [2.01, 7.35, 21.45], [-2.85, 10.27, 21.32], [-0.29, 11.15, 21.32], [0.56, 1.54, 19.22], [-5.24, 11.35, 19.42], [-3.63, 8.83, 19.3], [-2.12, 6.43, 19.22], [-0.77, 4.05, 19.29], [4.84, 4.96, 19.28], [-1.02, 14.98, 19.21], [0.49, 12.58, 19.29], [2.1, 10.06, 19.42], [3.51, 7.47, 19.22], [-3.79, 14.38, 19.24], [-2.35, 11.87, 19.16], [-0.79, 9.54, 19.17], [0.66, 7.02, 19.24], [2.04, 4.51, 18.84], [-0.28, 0.28, 21.6], [-2.76, 4.61, 21.6], [-5.12, 8.64, 21.68], [2.04, 4.51, 21.45], [-0.44, 8.49, 21.57], [-2.7, 12.93, 21.56], [1.48, 13.62, 1.49], [-5.62, 12.27, 1.53], [6.25, 5.37, 1.38], [-0.76, 3.98, 1.38], [3.91, 9.48, 1.53], [-3.19, 8.14, 1.5], [-3.26, 13.61, 1.39], [3.99, 4.0, 1.29], [1.5, 5.33, 1.29], [1.54, 8.14, 1.37], [-0.92, 9.47, 1.38], [-0.79, 12.29, 1.37], [1.57, 12.28, 3.63], [-3.24, 9.48, 3.67], [6.38, 4.0, 3.53], [1.55, 1.23, 3.61], [3.96, 8.12, 3.59], [-0.88, 5.35, 3.52], [-3.19, 12.31, 3.62], [-0.88, 13.64, 3.52], [1.61, 4.01, 3.48], [3.9, 5.33, 3.48], [-0.82, 8.15, 3.52], [1.5, 9.45, 3.58], [-4.41, 7.46, 5.76], [-4.34, 10.22, 5.79], [-6.83, 11.58, 5.74], [0.41, 1.95, 5.72], [-2.03, 3.29, 5.74], [-1.94, 6.05, 5.8], [-2.05, 11.56, 5.74], [-2.04, 14.31, 5.65], [2.7, 3.28, 5.64], [2.78, 6.08, 5.59], [0.35, 7.47, 5.58], [0.4, 10.24, 5.68], [2.79, 10.25, 7.81], [-1.9, 7.36, 8.04], [0.39, 14.34, 7.84], [-4.35, 11.56, 7.93], [5.16, 6.04, 7.83], [0.32, 3.28, 7.84], [-1.87, 10.24, 7.91], [0.38, 11.58, 7.87], [2.65, 2.06, 7.93], [5.26, 3.29, 7.65], [0.31, 6.09, 7.55], [2.6, 7.32, 7.81], [-2.08, 6.32, 10.34], [-3.61, 8.73, 10.44], [-5.54, 11.53, 10.08], [1.26, 1.54, 10.21], [5.92, 5.12, 10.13], [-0.97, 3.95, 10.32], [-0.59, 9.43, 10.18], [-0.35, 12.48, 10.05], [-3.32, 13.82, 10.14], [3.92, 3.8, 9.5], [1.78, 4.65, 10.34], [2.62, 8.65, 9.82], [-1.67, 13.39, 12.22], [-0.17, 10.98, 12.24], [1.28, 8.55, 12.17], [2.66, 6.07, 12.38], [4.16, 3.58, 12.05], [-4.47, 12.83, 12.22], [-3.04, 10.32, 12.48], [-1.49, 7.94, 12.27], [-0.16, 5.48, 12.26], [1.28, 3.0, 12.28], [-5.92, 9.71, 12.03], [-4.34, 7.3, 12.44], [-3.01, 4.82, 12.19], [-1.56, 2.38, 12.31], [-7.27, 12.27, 12.24], [-0.92, 14.93, 14.55], [0.55, 12.49, 14.57], [1.97, 10.0, 14.64], [3.47, 7.56, 14.6], [4.86, 5.01, 14.56], [-3.76, 14.4, 14.52], [-2.32, 11.95, 14.62], [-0.85, 9.46, 14.62], [0.59, 7.0, 14.57], [2.02, 4.47, 14.56], [-5.2, 11.33, 14.57], [-3.73, 8.89, 14.66], [-2.24, 6.4, 14.61], [-0.83, 3.95, 14.59], [0.58, 1.42, 14.57], [-7.32, 12.32, 16.87], [-5.87, 9.87, 16.95], [-4.42, 7.39, 16.97], [-2.94, 4.92, 16.91], [-1.52, 2.42, 16.91], [4.17, 3.5, 16.85], [-1.63, 13.45, 16.86], [-0.14, 11.0, 16.91], [1.32, 8.55, 16.92], [2.78, 6.06, 16.84], [-4.49, 12.84, 16.9], [-3.04, 10.41, 16.92], [-1.53, 7.94, 16.9], [-0.13, 5.48, 16.87], [1.29, 2.92, 16.84], [-0.86, 15.03, 1.33], [3.9, 6.77, 1.39], [1.44, 10.9, 1.53], [1.59, 2.58, 1.4], [-0.85, 6.73, 1.33], [-3.15, 10.86, 1.55], [-5.58, 10.87, 3.64], [-0.81, 2.61, 3.55], [-3.21, 6.74, 3.64], [3.96, 2.63, 3.51], [1.54, 6.73, 3.47], [-0.84, 10.89, 3.55], [0.34, 12.97, 5.71], [5.12, 4.7, 5.63], [2.74, 8.81, 5.72], [-4.43, 12.96, 5.78], [0.37, 4.64, 5.59], [-1.99, 8.8, 5.79], [-4.32, 8.83, 7.95], [0.4, 0.56, 7.96], [-2.03, 4.65, 8.04], [-2.01, 12.99, 7.89], [2.58, 4.73, 7.73], [0.42, 8.86, 7.79], [1.69, 10.94, 9.98], [-0.96, 14.96, 9.87], [3.83, 6.48, 9.95], [-2.88, 11.18, 10.01], [0.48, 6.94, 9.82]], "top_of_the_easiest_route_A": [[-0.08, 14.17, 21.45], [-5.1, 11.43, 21.92], [4.36, 6.06, 21.52], [-0.28, 2.97, 21.53], [1.97, 9.99, 21.92], [-3.04, 7.26, 21.47], [2.06, 1.67, 21.46], [4.44, 3.23, 21.32], [-0.37, 5.79, 21.33], [2.01, 7.35, 21.45], [-2.85, 10.27, 21.32], [-0.29, 11.15, 21.32], [0.56, 1.54, 19.22], [-5.24, 11.35, 19.42], [-3.63, 8.83, 19.3], [-2.12, 6.43, 19.22], [-0.77, 4.05, 19.29], [4.84, 4.96, 19.28], [-1.02, 14.98, 19.21], [0.49, 12.58, 19.29], [2.1, 10.06, 19.42], [3.51, 7.47, 19.22], [-3.79, 14.38, 19.24], [-2.35, 11.87, 19.16], [-0.79, 9.54, 19.17], [0.66, 7.02, 19.24], [2.04, 4.51, 18.84], [-0.28, 0.28, 21.6], [-2.76, 4.61, 21.6], [-5.12, 8.64, 21.68], [2.04, 4.51, 21.45], [-0.44, 8.49, 21.57], [-2.7, 12.93, 21.56], [1.47, 13.63, 1.48], [-5.63, 12.29, 1.52], [6.24, 5.38, 1.35], [-0.76, 4.0, 1.37], [3.91, 9.5, 1.52], [-3.2, 8.16, 1.49], [-3.27, 13.62, 1.38], [3.98, 4.0, 1.29], [1.48, 5.36, 1.29], [1.54, 8.16, 1.37], [-0.93, 9.5, 1.36], [-0.8, 12.31, 1.37], [1.54, 12.3, 3.61], [-3.27, 9.5, 3.64], [6.3, 4.03, 3.51], [1.5, 1.26, 3.57], [3.9, 8.13, 3.56], [-0.9, 5.37, 3.53], [-3.22, 12.32, 3.6], [-0.94, 13.66, 3.52], [1.55, 4.05, 3.5], [3.92, 5.34, 3.44], [-0.85, 8.19, 3.5], [1.48, 9.48, 3.6], [-4.44, 7.48, 5.7], [-4.4, 10.26, 5.75], [-6.91, 11.65, 5.67], [0.31, 1.96, 5.71], [-1.93, 3.51, 5.57], [-1.97, 6.13, 5.76], [-2.1, 11.61, 5.76], [-2.06, 14.37, 5.68], [2.61, 3.24, 5.63], [2.66, 5.88, 5.44], [0.22, 7.49, 5.6], [0.37, 10.28, 5.68], [2.71, 10.27, 7.77], [-1.73, 7.4, 7.86], [0.23, 14.45, 7.72], [-4.49, 11.63, 7.89], [4.08, 4.34, 9.97], [-0.1, 3.25, 7.76], [-1.93, 10.29, 7.96], [0.32, 11.64, 7.85], [2.97, 1.98, 7.75], [5.04, 3.41, 7.82], [-0.98, 4.33, 10.31], [1.44, 6.79, 7.53], [-2.52, 6.56, 10.23], [-3.6, 8.75, 10.46], [-5.72, 9.61, 9.61], [-5.7, 12.02, 10.26], [6.52, 5.24, 10.25], [3.9, 6.73, 7.24], [-0.68, 9.46, 10.25], [-0.6, 12.34, 10.14], [-3.36, 13.9, 10.32], [1.49, 2.43, 9.45], [1.58, 4.71, 10.23], [2.5, 8.42, 9.69], [-1.59, 13.32, 12.36], [-0.1, 10.93, 12.31], [1.32, 8.48, 12.14], [2.85, 5.97, 12.14], [4.2, 3.34, 12.3], [-4.38, 12.68, 12.4], [-2.9, 10.24, 12.49], [-1.44, 7.85, 12.26], [0.01, 5.44, 12.31], [1.37, 2.82, 12.12], [-5.81, 9.74, 12.14], [-4.3, 7.26, 12.44], [-2.98, 4.82, 12.12], [-1.47, 2.43, 12.24], [-7.26, 12.21, 12.43], [-0.89, 14.88, 14.68], [0.61, 12.42, 14.64], [2.03, 9.92, 14.63], [3.51, 7.49, 14.49], [4.91, 4.99, 14.56], [-3.72, 14.34, 14.62], [-2.27, 11.88, 14.7], [-0.79, 9.4, 14.65], [0.67, 6.97, 14.55], [2.1, 4.44, 14.48], [-5.14, 11.26, 14.66], [-3.67, 8.81, 14.7], [-2.18, 6.34, 14.59], [-0.76, 3.9, 14.54], [0.64, 1.41, 14.61], [-7.3, 12.32, 16.91], [-5.84, 9.84, 16.98], [-4.38, 7.34, 16.98], [-2.91, 4.89, 16.89], [-1.5, 2.42, 16.89], [4.18, 3.5, 16.87], [-1.59, 13.42, 16.92], [-0.1, 10.95, 16.93], [1.35, 8.51, 16.91], [2.81, 6.04, 16.8], [-4.47, 12.82, 16.95], [-3.01, 10.36, 16.94], [-1.5, 7.89, 16.91], [-0.08, 5.45, 16.85], [1.31, 2.91, 16.84], [-0.87, 15.04, 1.32], [3.89, 6.78, 1.38], [1.44, 10.91, 1.53], [1.58, 2.6, 1.4], [-0.86, 6.74, 1.33], [-3.16, 10.88, 1.54], [-5.62, 10.9, 3.62], [-0.84, 2.63, 3.51], [-3.22, 6.76, 3.61], [3.9, 2.64, 3.51], [1.5, 6.76, 3.46], [-0.87, 10.91, 3.55], [0.3, 13.0, 5.68], [5.04, 4.75, 5.66], [2.7, 8.76, 5.74], [-4.5, 12.96, 5.7], [0.35, 4.76, 5.72], [-2.02, 8.86, 5.77], [-4.28, 8.83, 7.82], [0.35, 0.58, 7.89], [-2.17, 4.83, 8.06], [-2.07, 13.04, 7.95], [2.58, 4.59, 7.82], [0.37, 8.99, 7.86], [1.65, 10.96, 9.97], [-0.95, 15.02, 9.97], [4.49, 6.75, 9.6], [-3.17, 11.21, 10.01], [0.11, 6.87, 9.76]]}, "notes_on_the_results": {"doubts": ["For the Ti vacancy, at the interface: in this narrow cell it can travel through its periodic image, by a closed row of displaced atoms or by leaving a part of itself behind, which is no lone defect's route. Such forms, and the hops whose proposed paths do so, were set aside. ", "For the Ti vacancy, at the interface: its highest hop along [110] moves 5 atoms at once, by 9.2 Å in all, in a cell only 8.2 Å wide, so its barrier may depend on that width.", "For the Ti vacancy, at the interface: its highest hop along the normal to [110] moves 5 atoms at once, by 9.2 Å in all, in a cell only 8.2 Å wide, so its barrier may depend on that width."]}, "run_times": ["search for forms and paths on the learned potential PET-MAD, 2 runs (167 atoms): 3,328 to 12,835 s each on 16 vCPUs (AMD EPYC).", "r²SCAN relaxations of forms, paths and saddles in the DFT code, 79 runs (95 to 167 atoms): 147 to 9,571 s each on 8 vCPUs (AMD EPYC, AMD EPYC 9755, Intel Xeon).", "search for forms and paths on the learned potential PET-MAD, 19 runs (95 to 167 atoms): 3 to 3,589 s each on 8 vCPUs (AMD EPYC, Intel Xeon).", "r²SCAN relaxations of forms, paths and saddles in the DFT code (167 atoms): 11,503 s on 32 vCPUs (Intel Xeon Platinum 8488C).", "r²SCAN single point, with a search for lower electronic states, in the DFT code, 18 runs (167 atoms): 43 to 60 s each on one H100.", "PBEsol stresses of the perfect crystal, for its lattice, in the DFT code (6 atoms): 76 s on 16 vCPUs (AMD EPYC).", "PBEsol single point, with a search for lower electronic states, in the DFT code, 2 runs (167 atoms): 20 to 21 s each on one H100.", "RPBE stresses of the perfect crystal, for its lattice, in the DFT code (6 atoms): 59 s on 16 vCPUs (AMD EPYC).", "RPBE single point, with a search for lower electronic states, in the DFT code, 2 runs (167 atoms): 22 to 23 s each on one H100.", "r²SCAN single point, with a search for lower electronic states, in the DFT code (168 atoms): 42 s on one H200.", "PBEsol single point, with a search for lower electronic states, in the DFT code (168 atoms): 21 s on one H200.", "RPBE single point, with a search for lower electronic states, in the DFT code (168 atoms): 23 s on one H200.", "r²SCAN single point, with a search for lower electronic states, in the DFT code, 8 runs (95 to 96 atoms): 209 to 499 s each on 8 vCPUs (AMD EPYC, Intel Xeon).", "PBEsol single point, with a search for lower electronic states, in the DFT code, 3 runs (95 to 96 atoms): 115 to 444 s each on 8 vCPUs (AMD EPYC, Intel Xeon).", "RPBE single point, with a search for lower electronic states, in the DFT code, 3 runs (95 to 96 atoms): 99 to 141 s each on 8 vCPUs (AMD EPYC, Intel Xeon)."]}